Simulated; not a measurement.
{"film": "amorphous In₂O₃", "defect": "an added O₂ molecule", "series": "O₂ molecules in amorphous In₂O₃, from site to site", "method": "Plane-wave PAW DFT in our DFT code, at the one k-point (¼, ¼, ¼) and at the film's own fixed lattice. r²SCAN found the structures, with the middle of a smooth cutoff at 330 eV in the searches and then at 540 eV. HSE06, DD-PBE0 and HISS are single points at those structures, at 510 eV. DD-PBE0 has 1/ε∞ = 0.243 of exact exchange, by the film's calculated ε∞, and HISS is a double range-separated hybrid. An even number of electrons was relaxed without spin, and then tested for a lower magnetic state in r²SCAN, but not in the hybrids. \"HSE06, relaxed\" is no single point, but has each structure converged again in HSE06. At each charge DFT relaxed starting structures about the site. Where a first round of those gave a form of the wanted sort, with an even number of electrons, a learned potential proposed more. The lowest form of that sort was taken, which needn't be the lowest in the cell. Where hops were searched, it then settled, step by step, into any lower minimum that it reaches with its charge kept, either over less than 0.2 eV or, if that minimum is no hop away, by a way no higher than its lowest hop. The film wasn't annealed about it. The two added O stay bonded: as a molecule at 0, a superoxide at −1 and a peroxide at −2. Unlike other even forms, the molecule was relaxed with spin, as a triplet, and has to keep at least 1.4 of its spin of 2 on its own atoms. Two separate added O may lie lower, and so may the charge −4, as two oxide ions. The first starts lay within about 3.5 Å of the chosen O, and were followed wherever they relaxed to. No dispersion correction was added, which would lower a molecule's energy in the film. Its turning and rattling are treated as harmonic vibrations, which is crude in a wide void. A hop moves the defect by over 1.5 Å, or changes which anions are bonded to each other. It keeps its charge all the way, and in r²SCAN has a barrier back of at least 0.15 eV. Ways on which the charge leaves for a band weren't aimed at, and don't count. A hop may only cross the void that it's in, and leaving that can take several times as much, so the lowest doesn't show how mobile it is. It starts beside its cell's widest void, so the barriers to leaving that are probably higher than those between narrower places. Only the triplet's moves to other voids were aimed at, and at most sites only to those in which the molecule has at least 1.6 of its spin. That shuts out narrow voids, and any where it shares its spin with the film's O. A way counts if it keeps 1.4 at every minimum, though it may have less at a saddle. Splitting, or bonding to the film's O as a singlet, may be easier. A hop's barrier is r²SCAN's highest saddle over the start, with no zero-point energy or correction for images. Where it has several, those within 0.1 eV of that one were tested too, and some lower ones, as where its prefactor is large. Its rate adds the waiting time over any of them that lengthens the wait by a quarter or more in some method. An untested one may still be the slowest. A rate is along that one way, and counts no time in any minimum but the start. A hop's end may fall further. A single hop may be undone, so these aren't the activation energies of diffusion. Climbing-image nudged elastic bands (NEBs) ran towards the likeliest neighbouring minima. A saddle was sought at each hump, and any that converged was relaxed down both sides, until saddles, or NEBs with no hump, joined the two ends, or a few rounds had run. The lowest hops found are given, with each sort of end in turn. Rates are from harmonic transition-state theory with quantum modes and no thermal expansion, times Skodje and Truhlar's tunnelling factor for a parabolic barrier. A prefactor is one saddle's rate divided by exp(−barrier/kT), so it includes the zero-point energy, which the barrier leaves out. Every method's rate has r²SCAN's prefactor, in which any other mode within 15 cm⁻¹ of zero counts as 15. The modes are the whole cell's, at the lower cutoff. Structures and charges are r²SCAN's. A way that was still unjoined after a few rounds of NEBs was dropped, unless those put it under every joined hop, in which case more were run. In, Ga and Zn count as bonded to O, F or N within 2.65, 2.35 and 2.5 Å, and to Cl within 0.35 more. Two anions are bonded within 2.1 Å, or 2.3 with Cl. A metal's count of O leaves out an added O₂. Its bond to O is broken or made if it passes that length by 0.15 Å on both sides.", "film's_making": "The film is modelled by 7 cubic, periodic and stoichiometric cells of 180 atoms, with no surface and no hydrogen of their own. A learned potential cooled each from a melt, at 30 K/ps from 1,900 to 700 K, at no pressure. Most compositions were cooled more slowly, but those like this one then tend to crystallise. 5 more of this film's cells were dropped for beginning to crystallise. r²SCAN relaxed the cells to zero pressure, though a cube keeps a shear stress of about 1 GPa, and aged them: it put a vacancy (neutral, and +2) or a proton at each O, or a hydride beside each metal atom, relaxed, undid that and relaxed again, and kept any form that was over 0.04 eV lower with no O–O or metal–metal bond. A wider search can still find lower ones. A sputtered or ALD film isn't made so, and its structure may differ.", "known_errors": "At 14 sites of seven such defects in two compositions, r²SCAN's search was repeated with about twice the starts and paths. Two, of F and Cl in an O's place, found lower starts and hadn't ended. Of the others' 14 lowest barriers, eight stayed within 0.05 eV, and six fell, by 3 to 23%, so a lower hop is often missed. Converged again in cells four times as large, in r²SCAN at the lower cutoff, 13 barriers moved by 0.06 eV (root mean square; 4% of their mean), and one of them by about 20%. Another, which moves 26 atoms, didn't converge there. At the same structures, 94 r²SCAN barriers, none of them O₂'s, differed in VASP by 0.05 eV (root mean square; 4% of their mean), and the oxide ion's by 9%. Against the RPA at the same structures, 131 barriers of F, Cl, N₂ and the oxide ion differed by 8% in r²SCAN, 4% in HSE06, 5% in DD-PBE0 and 14% in HISS (root mean squares, over their mean of 1.3 eV). These defects' prefactors weren't tested, and nor was the harmonic approximation.", "lab_check": "We know of no measured barrier or rate that is surely this defect's, so these values are unchecked.", "cell": {"atoms": "In72 O108", "side_Å": 13.45, "film's_density_g/cm³": 6.77}, "site": "cell 6, site 127, an O that was chosen beside its cell's widest void", "charges": [{"charge": "0", "start": {"it_is": "a triplet O₂ molecule", "bonds": ["O–O at 1.208 Å"], "its_anions": [{"atom": "O", "its_metals_(and_how_many_O_each_has)": "none", "Bader_charge_e": 0.01, "spin": 0.99}, {"atom": "O", "its_metals_(and_how_many_O_each_has)": "none", "Bader_charge_e": -0.14, "spin": 0.81}]}, "other_charges'_lowest_forms,_with_electrons_at_the_conduction_edge": {"−1": {"away_Å": 5.2, "over_this_start,_with_that_move_but_no_barrier_eV": {"r²SCAN": 0.52, "HSE06": 0.44, "DD-PBE0": 0.15, "HISS": -0.08, "HSE06, relaxed": 0.4}}, "−2": {"away_Å": 5.5, "over_this_start,_with_that_move_but_no_barrier_eV": {"r²SCAN": 0.51, "HSE06": 0.36, "DD-PBE0": -0.2, "HISS": -0.49, "HSE06, relaxed": 0.29}}}, "search": "12 relaxations at neighbouring places, 9 NEBs and 14 saddles, some of which may be the same", "hops": "None with a converged saddle, and its charge and spin kept all the way, was found within about 3.5 eV, which doesn't show that there is none.", "notes": ["r²SCAN's search found a way at about 1.25 eV on which its charge or spin doesn't stay in place, and which isn't counted.", "In DD-PBE0 and HISS, another charge's lowest form lies under this one, so it may sooner change its charge in a film that has free electrons. Doing so in place may take more."]}], "note_on_the_runs": "A run of rough relaxations has up to four, with the time of all and the steps of the longest.", "run_times": ["rough r²SCAN relaxations of a search, in our DFT code, 3 runs (182 atoms): 1,004 to 1,602 s each on 8 vCPUs (AMD EPYC, Intel Xeon).", "rough r²SCAN bands, with their saddles and descents, in our DFT code, 9 runs (182 atoms): 1,836 to 22,010 s each on 8 vCPUs (AMD EPYC, AMD EPYC 9755, Intel Xeon)."]}